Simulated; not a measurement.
{"property": "nucleation of a metal on a surface: a small cluster, flat against heaped", "metal": "Nb", "atoms": 5, "substrate": "bare TaC(100)", "series": ["Nb clusters on bare TaC(100), by the number of atoms", "Clusters of 5 atoms on bare TaC(100), by the metal", "Clusters of 5 Nb atoms, by the substrate"], "slab": "The slab was cut from the bulk crystal, with 4 atomic layers. The lowest 2 are held at the bulk's places. Its cell has 104 atoms. ", "method": "Plane-wave PAW DFT, with a dipole correction, a 3×3 k-mesh and 0.15 eV of Gaussian smearing, from which the energies are extrapolated to none. r²SCAN+rVV10 (cutoff 450 eV) chose the structures. RPBE (420 eV) and PBEsol (420 eV) relaxed those again wherever they give a value, with no wider search. All are on r²SCAN+rVV10's lattice. In the DFT code each final energy had a search for lower electronic states with collinear spins, which doesn't try every magnetic order. There is no spin–orbit, zero-point or thermal term, and no vibrations were calculated. The free atom is in each method's lowest state, which needn't be the real atom's.", "search": "The learned potentials PET-MAD-S v1.6.0 and PET-OMat-S v1.0.0 (with D3) and a third one relaxed 470 random, grown and altered starts, and any that split or came within 4.3 Å of its periodic image was dropped. r²SCAN+rVV10 at 450 eV on a 2×2 k-mesh shifted off Γ began to relax 17 of their low structures, and went on with 3, of which 3 had the full settings. A potential also chose some of the relaxations' steps, but every structure here ends on DFT's own forces (at most 0.06 eV/Å, or 0.08 in the other relaxed methods).", "definitions": "A cluster is heaped if an atom sits on top of others, or stands over 1.2 Å above one and clearly further from the slab, so an upright one counts. Any other is called flat, and can be tilted, puckered or even three-dimensional. Either may be a saddle. One under which a bond of the slab has parted counts apart, as reacted. Reactions, alloying and defects weren't searched for. But for their difference, the energies are of the lower of flat and heaped, and a positive binding is a gain.", "known_errors": "This method missed our own marks against measurements. In r²SCAN+rVV10, dimers' binding on metals had a median error of 47% (0.09 eV; always guessing the measured median gives 34%), too strong in 6 of 14, with the right sign in 10 of 11 changes over 0.1 eV. Lone atoms' binding, nearly all on metals, had a median error of 26% (0.53 eV; always guessing the measured median gives 15%), too strong in 21 of 26, with the right sign in 48 of 62 changes over 0.1 eV. Whether the flat cluster of six is the lower gave the observed wetting in 50 of 59 pairs, and wrongly said 'wets' in 9 and 'does not wet' in 0, while guessing that metals alone are wetted gets 50. No nitride, silica or passivated face was among these. A search of twice the effort from another seed, on 25 random pairs of this sort, ended over 0.1 eV lower for 8 of 129 structures and as much higher for 1 (by at most 1.2 eV, or 11% of that one's binding against free atoms). It found 6 forms that the first hadn't, and missed 3. With a denser mesh (and a metal one layer thicker) or a wider sheet, the binding per atom of 12 clusters of four against free atoms moved by at most 0.09 eV (2%). Heaped less flat moved by at most 0.11 eV (10% of its mean size), but for one case whose new search missed the lowest heap, by 2.0 eV.", "doubts": ["Some of these results are doubtful; see the notes after them."], "energies_eV": {"heaped less flat, for the whole cluster (positive if flat is lower)": {"r²SCAN+rVV10": -0.01, "RPBE": -0.15, "PBEsol": -0.03}, "binding per atom, against lone adatoms": {"r²SCAN+rVV10": 1.43, "RPBE": 1.45, "PBEsol": 1.59}, "binding of the last atom, against a lone adatom": {"r²SCAN+rVV10": 1.14, "RPBE": 1.19, "PBEsol": 1.2}, "energy per atom over the bulk metal": {"r²SCAN+rVV10": 1.0, "RPBE": 0.98, "PBEsol": 1.03}, "binding per atom, against free atoms": {"r²SCAN+rVV10": 5.76, "RPBE": 5.41, "PBEsol": 6.68}, "binding against two clusters, of 3 and 2 atoms": {"r²SCAN+rVV10": 2.24, "RPBE": 2.06, "PBEsol": 2.08}}, "agreement_on_the_sign": {"heaped less flat, for the whole cluster (positive if flat is lower)": "too close to tell, as a value is within 0.05 eV of zero", "binding per atom, against lone adatoms": "all 3 methods agree"}, "structures_in_r²SCAN+rVV10": {"surface_cell_ang": [[11.35, 0.0], [0.0, 11.35]], "flat": {"shape": "planar", "raised_atoms": 0, "distances_between_neighbours_ang": [2.56, 2.62, 2.69, 2.72, 2.79, 3.23], "each_atom's_nearest_in_the_slab_ang": ["C 2.15", "C 2.17", "C 2.05", "C 2.07", "C 2.03"], "heights_over_the_clean_slab's_highest_atom_but_H_ang": [2.08, 2.07, 1.93, 1.98, 1.97], "largest_move_of_a_slab_atom_but_H_ang": 0.14, "bader_charge_e": 1.57, "atoms'_Hirshfeld_moments_muB": [0.4, 0.6, 0.5, 0.5, 0.9], "moment_of_the_cell_muB": 3.1, "work_function_eV": 3.5, "binding_within_the_cluster_lifted_off_and_frozen_eV": 10.92, "binding_of_that_frozen_cluster_to_the_slab_eV": 17.87, "distance_to_its_periodic_image_ang": 4.9, "atoms_from_its_middle_ang": ["Nb 0.64 1.39 0.07", "Nb 1.25 -1.78 0.07", "Nb -1.26 -0.56 -0.08", "Nb 2.93 0.14 -0.02", "Nb -3.56 0.82 -0.03"], "nearest_slab_atoms_ang": ["C -3.85 1.06 -2.03", "C -1.26 -0.68 -2.12", "C 3.14 0.19 -2.08", "C 0.51 1.96 -2.00", "C 1.35 -2.43 -2.00", "Ta 0.94 -0.24 -2.14", "Ta -1.68 1.60 -2.08", "Ta -3.49 -1.21 -2.09", "Ta 3.61 -2.06 -2.10", "Ta 2.72 2.46 -2.10", "Ta -0.86 -2.95 -2.11", "Ta 5.31 0.65 -2.09", "Ta -4.31 3.30 -2.14"]}, "heaped": {"shape": "three-dimensional", "raised_atoms": 1, "distances_between_neighbours_ang": [2.5, 2.5, 2.5, 2.5, 3.17, 3.17, 3.17, 3.17], "each_atom's_nearest_in_the_slab_ang": ["C 2.04", "Ta 3.10", "C 2.04", "C 2.04", "C 2.04"], "heights_over_the_clean_slab's_highest_atom_but_H_ang": [1.97, 3.07, 1.97, 1.97, 1.97], "largest_move_of_a_slab_atom_but_H_ang": 0.15, "bader_charge_e": 1.53, "atoms'_Hirshfeld_moments_muB": [0.0, 0.0, 0.0, 0.0, 0.0], "moment_of_the_cell_muB": 0.0, "work_function_eV": 3.37, "binding_within_the_cluster_lifted_off_and_frozen_eV": 12.33, "binding_of_that_frozen_cluster_to_the_slab_eV": 16.47, "distance_to_its_periodic_image_ang": 7.0, "atoms_from_its_middle_ang": ["Nb -0.43 2.20 -0.22", "Nb 0.00 0.00 0.88", "Nb -2.20 -0.43 -0.22", "Nb 2.20 0.43 -0.22", "Nb 0.43 -2.20 -0.22"], "nearest_slab_atoms_ang": ["C 0.43 -2.18 -2.26", "C -2.18 -0.43 -2.26", "C 2.18 0.43 -2.26", "C -0.43 2.18 -2.26", "Ta 0.00 0.00 -2.22", "Ta -4.41 -0.89 -2.32", "Ta -1.80 -2.70 -2.28", "Ta -0.89 4.41 -2.32", "Ta 4.41 0.89 -2.32", "Ta -2.70 1.80 -2.28", "Ta 2.70 -1.80 -2.28", "Ta 0.89 -4.41 -2.32", "Ta 1.80 2.70 -2.28"]}}, "lone_adatom": {"binding_against_the_free_atom_eV": {"r²SCAN+rVV10": 4.33, "RPBE": 3.96, "PBEsol": 5.09}, "in_r²SCAN+rVV10": {"each_atom's_nearest_in_the_slab_ang": ["C 1.94"], "heights_over_the_clean_slab's_highest_atom_but_H_ang": [1.84], "largest_move_of_a_slab_atom_but_H_ang": 0.14, "bader_charge_e": 0.41, "atoms'_Hirshfeld_moments_muB": [0.0], "moment_of_the_cell_muB": 0.0, "work_function_eV": 3.18}}, "free_atom's_unpaired_electrons": {"r²SCAN+rVV10": 5.0, "RPBE": 5.0, "PBEsol": 5.0}, "bulk_metal_cohesive_energy_eV": {"r²SCAN+rVV10": 6.76, "RPBE": 6.39, "PBEsol": 7.7}, "clean_slab_in_r²SCAN+rVV10": {"work_function_eV": 3.57}, "other_runs": "Those of the lone adatom, the clean slab and the other references are in this pair's record of two atoms, and each smaller cluster's in its own.", "notes_on_the_results": {"doubts": ["The program questioned the state or energy of the heaped cluster of 4 in r²SCAN+rVV10 (reoriented_spins) and the free atom in PBEsol (fractionally_occupied_shell)."]}, "run_times": ["relaxations with a learned potential, and not DFT, 5 runs (109 atoms): 1 to 23 s each on one shared H100.", "search for a cluster's structures on the learned potential PET-MAD-S v1.6.0 (109 atoms): 479 s on 8 vCPUs (AMD EPYC).", "search for a cluster's structures on the learned potential PET-OMat-S v1.0.0 (109 atoms): 274 s on 8 vCPUs (AMD EPYC).", "r²SCAN+rVV10 points of a first look at a cluster, in the DFT code, 10 runs (109 atoms): 12 to 14 s each on one H100.", "r²SCAN+rVV10 points of a first look at a cluster (first steps chosen on PET-MAD-S v1.6.0, corrected to them), in the DFT code, 3 runs (109 atoms): 20 to 25 s each on one H100.", "r²SCAN+rVV10 points of a first look at a cluster (first steps chosen on PET-OMat-S v1.0.0, corrected to them), in the DFT code, 4 runs (109 atoms): 18 to 31 s each on one H100.", "r²SCAN+rVV10 points that relax a cluster (first steps chosen on PET-MAD-S v1.6.0, corrected to them), in the DFT code (109 atoms): 22 s on one H100.", "r²SCAN+rVV10 points that relax a cluster, with the search for lower states (first steps chosen on PET-MAD-S v1.6.0, corrected to them), in the DFT code (109 atoms): 290 s on one H100.", "r²SCAN+rVV10 points that relax a cluster, with the search for lower states, in the DFT code (109 atoms): 242 s on one H100.", "r²SCAN+rVV10 points that relax a cluster, with the search for lower states (first steps chosen on PET-OMat-S v1.0.0, corrected to them), in the DFT code (109 atoms): 59 s on one H100.", "RPBE points that relax a cluster, with the search for lower states, in the DFT code (109 atoms): 70 s on one H100.", "PBEsol points that relax a cluster, with the search for lower states, in the DFT code (109 atoms): 122 s on one H100.", "r²SCAN+rVV10 single points of a cluster lifted off its slab, with the search for lower states, in the DFT code, 2 runs (5 atoms): 33 s each on one H100.", "RPBE points that relax a cluster, with the search for lower states (first steps chosen on PET-OMat-S v1.0.0, corrected to them), in the DFT code (109 atoms): 41 s on one H100.", "PBEsol points that relax a cluster, with the search for lower states (first steps chosen on PET-OMat-S v1.0.0, corrected to them), in the DFT code (109 atoms): 49 s on one H100."]}